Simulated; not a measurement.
{"property": "how strain changes a point defect's energies", "host": "wurtzite GaN", "formula": "GaN", "defect": "Si on a site of Ga paired with an interstitial F", "symbol": "Si_Ga–F_i", "method": "Plane-wave PAW DFT, in a supercell of 156 sites with one k-point away from Γ, Gaussian smearing of 0.01 eV and no symmetry, at 0 K and without vibrations, dispersion or spin–orbit coupling. Each charge starts from its own lowest site, structure and spin, which a search of many sites, rebonded shapes and random moves had found in r²SCAN and HSE06, without strain and with an older build. HSE06 relaxed the atoms to 0.005 eV/Å without strain, and to 0.01 at each strain of the series. DD-r²SCAN and r²SCAN each moved the atoms again, without strain. Each method has its own lattice and elastic constants, and its cutoff's middle is 510 eV in HSE06, 570 eV in DD-r²SCAN and 570 eV in r²SCAN. DD-r²SCAN is a dielectric-dependent global hybrid on r²SCAN, whose 18.4% of exact exchange is the inverse of r²SCAN's optical permittivity. G₀W₀ gives only the slope of the host's gap, on r²SCAN's orbitals and lattice and among 6×6×2 k-points, and warned that its gap or screening isn't converged. Each relaxed cell was searched for lower electronic states. A strained one starts from the unstrained structure and magnetic order, so another form may come lower under strain. Dipoles come from the stress less the perfect supercell's, averaged over the defect's own symmetry.", "known_error": "Against measurements, and as a share of their mean size, HSE06 missed the volumes of 12 dopants in Si, Ge, GaAs and diamond by 20% on average, the pressure shifts of 16 levels in Si, Ge, GaAs and InP by 19%, and the traceless dipoles of 6 defects in Si and diamond by 26%, with every clear sign right. Most of those levels' shifts are largely the band's own. No other host was checked, and so no oxide or nitride.", "definitions": "Strain and stress are positive in tension. The conventional cell's a lies along x and its b in the plane of x and y, and tensors are listed as xx, yy, zz, yz, xz and xy. The elastic dipole is minus the formation energy's slope in the strain, with the atoms' chemical potentials fixed. The relaxation volume is that energy's slope in the pressure, where 1 Å³ is 6.24 meV/GPa. It's the crystal's change of volume at a fixed number of sites. An atom's listed neighbours are only its nearest, and may leave out bonds that are over about a tenth longer. Under biaxial strain the crystal is a film on the named plane with a free face, and under uniaxial stress a bar along the named direction with free sides, both by linear elasticity. Slopes are for the printed orientation under each equivalent plane or direction. The series takes at each sign the one that lowers the energy most, as if the defect could turn. The values hold only for the printed form and its copies under the host's symmetry. Any form on an unlike site or along an unlike bond (basal instead of along c, or the reverse) wasn't strained, though it can lie close in energy and have slopes of the other sign.", "notes": ["By the search it can also take the charge +2, at which it wasn't strained."], "host_crystal": {"space_group": "P6_3mc", "a_b_c_Å": {"HSE06": [3.185, 3.185, 5.178], "DD-r²SCAN": [3.171, 3.171, 5.157], "r²SCAN": [3.184, 3.184, 5.184]}, "volume_per_atom_Å3": {"HSE06": 11.37, "DD-r²SCAN": 11.23, "r²SCAN": 11.38}, "bulk_modulus_GPa": {"HSE06": 199, "DD-r²SCAN": 209, "r²SCAN": 196}, "elastic_constants_in_HSE06_GPa": {"C11": 368, "C12": 134, "C13": 96, "C33": 402, "C44": 101, "C66": 117}, "band_gap_eV": {"HSE06": 3.22, "DD-r²SCAN": 3.81, "r²SCAN": 2.37}, "gap_under_pressure_meV_per_GPa": {"HSE06": 38.6, "DD-r²SCAN": 37.6, "r²SCAN": 35.7, "G₀W₀": 46.2}}, "states": [{"charge": 0, "net_spin_μB": 0, "structure_in_HSE06": {"point_group_within_0.1_Å": "m", "in_words": "One F lies between the sites, with 1 Si at 1.79 Å and 2 Ga at 2.02 Å. One Si has 1 F at 1.79 Å and 4 N at 1.83 to 1.85 Å, and lies on a site of Ga, which in the perfect crystal has 4 neighbours at a mean 1.95 Å.", "nearest_atoms_Å": ["F 0.00 0.82 0.34", "Si 0.00 -0.82 -0.34", "N 1.55 -0.14 -1.06", "N -1.55 -0.14 -1.06", "N 0.00 -1.07 1.48", "N 0.00 -2.58 -0.96", "Ga 1.58 1.83 -0.39", "Ga -1.58 1.83 -0.39"]}, "Bader_charges_and_volumes_in_HSE06": "F -0.91 e and 7.9 Å³; Si +3.13 e and 3.4 Å³; the perfect host's Ga +1.69 e and 9.1 Å³; the perfect host's N -1.69 e and 13.7 Å³", "elastic_dipole_eV": {"HSE06": [3.0, 2.1, 2.7, -1.0, 0.0, 0.0], "DD-r²SCAN": [3.2, 2.2, 3.0, -0.9, 0.0, 0.0], "r²SCAN": [3.3, 2.5, 3.0, -0.9, 0.0, 0.0]}, "relaxation_volume_Å3": {"HSE06": 2.1, "DD-r²SCAN": 2.2, "r²SCAN": 2.4}, "slopes_of_the_formation_energy": {"meV_per_%_of_biaxial_strain": {"(0 0 1)": {"HSE06": -38, "DD-r²SCAN": -40, "r²SCAN": -44}}, "meV_per_%_of_strain_under_uniaxial_stress": {"[1 0 0]": {"HSE06": -19, "DD-r²SCAN": -20, "r²SCAN": -20}, "[1 1 0], [0 1 0]": {"HSE06": -10, "DD-r²SCAN": -10, "r²SCAN": -12}}}}], "agreement_of_the_methods": "Each of the defect's volumes and slopes has 3 methods. Of the 4 that aren't close to zero, they agree on every sign, and their range is a median 13% of the largest size.", "series_in_HSE06": {"hydrostatic_pressure": {"volume_change_%": [-1.5, 0.0, 1.5], "pressure_GPa": [3.09, 0.0, -2.88], "band_gap_eV": [3.341, 3.225, 3.11], "charge_0": {"change_in_formation_energy_meV": [40, 0, -38], "mean_distance_from_F_to_its_1_nearest_Si_Å": [1.781, 1.786, 1.791], "mean_distance_from_Si_to_its_1_nearest_F_Å": [1.781, 1.786, 1.791]}}, "biaxial_strain_on_(0 0 1)": {"strain_%": [-2.0, -1.0, 0.0, 1.0, 2.0], "stress_GPa": [-9.77, -4.71, 0.0, 4.37, 8.4], "volume_change_per_unit_strain": 1.52, "band_gap_eV": [3.321, 3.282, 3.225, 3.094, 2.944], "charge_0": {"change_in_formation_energy_meV": [81, 39, 0, -37, -74], "mean_distance_from_F_to_its_1_nearest_Si_Å": [1.766, 1.776, 1.786, 1.797, 1.807], "mean_distance_from_Si_to_its_1_nearest_F_Å": [1.766, 1.776, 1.786, 1.797, 1.807]}}, "uniaxial_stress_along_[1 0 0]_unless_another_is_named": {"strain_%": [-1.0, 0.0, 1.0], "stress_GPa": [-3.15, 0.0, 3.02], "volume_change_per_unit_strain": 0.52, "band_gap_eV": [3.206, 3.225, 3.166], "charge_0": {"direction": ["[1 1 0]", null, "[1 0 0]"], "change_in_formation_energy_meV": [11, 0, -18], "mean_distance_from_F_to_its_1_nearest_Si_Å": [1.779, 1.786, 1.784], "mean_distance_from_Si_to_its_1_nearest_F_Å": [1.779, 1.786, 1.784]}}}, "run_times": ["HSE06 relaxation and search for lower states of the perfect supercell, in the DFT code (156 atoms): 30 s on one H200.", "HSE06 relaxation and search for lower states, in the DFT code (157 atoms): 32 s on one H100.", "HSE06 relaxations and searches for lower states under strain of the perfect supercell, in the DFT code, 3 runs (156 atoms): 46 to 88 s each on one H200.", "HSE06 relaxations and searches for lower states under strain of the perfect supercell, in the DFT code (156 atoms): 52 s on one H100.", "HSE06 relaxations and searches for lower states under strain, in the DFT code (157 atoms): 211 s on one H100.", "DD-r²SCAN relaxation and search for lower states of the perfect supercell, in the DFT code (156 atoms): 40 s on one H200.", "DD-r²SCAN relaxation and search for lower states, in the DFT code (157 atoms): 39 s on one H100.", "r²SCAN relaxation and search for lower states of the perfect supercell, in the DFT code (156 atoms): 181 s on 8 vCPUs (AMD EPYC).", "r²SCAN relaxation and search for lower states, in the DFT code (157 atoms): 146 s on 8 vCPUs (AMD EPYC)."]}